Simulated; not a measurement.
{"formula": "Sc3NbPt12", "space_group": "P4/mmm", "property": "Bader charges", "method": {"name": "r²SCAN, with Bader's analysis of the density", "program": "our DFT code", "known_error": "In our tests on over 100 crystals, our DFT code's and VASP's mean charges of an element differed by 0.01 e in the median, and by about 0.3 e at most, in perchlorates, where our DFT code's match a calculation with all the electrons."}, "notes": ["Sites are numbered by element in the order of the structure's list, and are given only where an element's atoms differ by 0.05 e or more.", "A Bader charge is not an oxidation state: in a salt it's usually smaller, and in an alloy it also counts how the atoms share the space.", "Our own script averages the atoms' charges, and gives any maximum of the density on a bond between two like atoms of a non-metal or metalloid to those atoms.", "Electrons between the atoms, as in an electride, count as an atom's unless the density has a maximum there.", "The values leave out spin–orbit coupling."], "structure": {"cell": {"a": 3.977, "c": 15.913}, "sites": [["Sc", "1a", 0, 0, 0], ["Sc", "2g", 0, 0, 0.2469], ["Nb", "1b", 0, 0, 0.5], ["Pt", "1c", 0.5, 0.5, 0], ["Pt", "1d", 0.5, 0.5, 0.5], ["Pt", "2h", 0.5, 0.5, 0.252], ["Pt", "4i", 0, 0.5, 0.1253], ["Pt", "4i", 0, 0.5, 0.3787]], "relaxed_in": "r²SCAN", "starting_structure": "a guess, made by putting other elements into a known structure and scaling its cell"}, "values": {"mean_charges_e": {"Sc": 1.72, "Nb": 1.75, "Pt": -0.58}, "charges_of_unlike_sites_e": {"Pt1": -0.58, "Pt2": -0.53, "Pt3": -0.6, "Pt4": -0.59, "Pt5": -0.56}, "mean_basin_volumes_Å3": {"Sc": 9.1, "Nb": 11.5, "Pt": 17.7}}, "ground_state": {"method": "r²SCAN", "program": "our DFT code", "energy_above_hull_meV_per_atom": 0, "magnetic_order": "none"}, "run_times": {"this_property": ["Our DFT code, r²SCAN single point with Bader charges (16 atoms, 864 k-points): 31 s on 16 vCPUs (Intel Xeon)."]}}